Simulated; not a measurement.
{"material": "I-4 BAsO₄(100) on P4/nmm NaMgAs(001)", "family": "junctions of semiconductors and insulators", "design": {"substrate": "NaMgAs", "film": "BAsO4", "fit": 1}, "method": "One abrupt interface between two stoichiometric slabs in vacuum, at 0 K, with the film strained to the substrate. Indices are on the axes of each space group's standard setting. Each crystal was relaxed beforehand in r²SCAN+rVV10 in VASP. The learned potential PET-MAD ranked its faces and endings, and with D3 chose the arrangement, and but for magnetic metals and some other magnets set the film's thinning and inner displacements and each slab's far face, which DFT holds as they are. r²SCAN+rVV10 in our DFT code (PAW, 480 eV, dipole correction) relaxed up to 6 Å on each side of the interface, and the same atoms of each slab alone, for up to three pairs of endings. The values are those of the pair with the highest work of separation less the cost of its two cuts, which is the potential's less what the bare slabs gain in DFT. Band edges are those of the unstrained bulk crystals in HSE06, plus any spin–orbit shift from r²SCAN in VASP, lined up by the atoms' potentials in each slab's middle, and followed to the interface along any field there.", "check_against_measurements": {"summary": "The valence offsets were compared with published measurements on 103 pairs, whatever face was measured, and the conduction offsets on 40, many of them derived from measured gaps. They were 0.91 and 0.93 eV off (root mean square). Half of the valence offsets were within 0.38 eV, but 19 missed by over 1 eV, and the worst by 3.9 eV. Sorted afterwards, those with a face that is said to be made neutral by a partly filled plane, or with a warning of a field, did no better than predicting no change, and those with a gap of over 6 eV were about 1.2 eV off. The work and the dipole are unchecked. About a fifth of the library was added after this comparison: most of its magnets, ordered alloys and semimetals, every crystal of over 24 atoms, and those with Pr, Nd or a noble gas.", "properties": {"valence offset": {"bar": "missed, with a mean error in a change of 0.92 eV, against a bar of 0.35 and 1.76 for predicting no change", "least_change_taken_as_resolved": "0.95 eV"}, "conduction offset": {"bar": "missed, with a mean error in a change of 0.70 eV, against a bar of 0.35 and 1.42 for predicting no change", "least_change_taken_as_resolved": "0.95 eV"}}}, "known_limit": "Our DFT code often warns that a k-mesh, which is shifted off Γ, lacks the crystal's symmetry. For 107 bulk crystals with that warning, the HSE06 gaps were within 0.1 eV of VASP's. Its effect on the slabs is untested.", "warnings": ["Nothing tests how far the two crystals would react in time, or whether this interface could be grown. Other faces, endings or oxygen contents can give very different values."], "caution": "Some of these results are doubtful; see the notes after them.", "substrate": {"formula": "NaMgAs", "space_group": "P4/nmm", "lattice_lengths_A": [4.365, 4.365, 7.084], "face": "(001)", "cells_in_the_ending": 1, "outer_planes_before_relaxing": "Na, As at 1.0 Å, Mg₂ at 2.6 Å", "on_the_relaxed_bare_face": "each element's outermost atom lies at a depth of 0.0 Å for Na, 0.9 Å for As and 2.5 Å for Mg", "hse06_gap_eV": 1.76, "r2scan_rvv10_gap_without_spin_orbit_coupling_eV": 1.73, "spin_orbit_coupling_included": true, "bare_ionisation_energy_eV": 3.2, "bare_electron_affinity_eV": 1.45}, "film": {"formula": "BAsO4", "space_group": "I-4", "lattice_lengths_A": [4.447, 4.447, 6.805], "face": "(100)", "cells_in_the_ending": 1, "outer_planes_before_relaxing": "O, O at 0.5 Å, BAs at 1.2 Å, O₂ at 2.1 Å (the cut goes through a plane of O₃, and leaves it partly filled, with O)", "on_the_relaxed_bare_face": "each element's outermost atom lies at a depth of 0.0 Å for O, 1.1 Å for As and 1.5 Å for B", "note": "The lattice lengths are the unstrained crystal's, and the bare levels the strained film's.", "hse06_gap_eV": 6.74, "r2scan_rvv10_gap_without_spin_orbit_coupling_eV": 5.36, "spin_orbit_coupling_included": true, "bare_ionisation_energy_eV": 11.13, "bare_electron_affinity_eV": 4.39}, "fit": "2 cells of BAsO₄(100) on 3 of NaMgAs(001), with [010] along [100], in 57.2 Å² and 162 atoms; the film is strained by −1.8% and −3.8% in the plane and +1.5% along its normal", "values": {"valence_offset_eV": -6.34, "conduction_offset_eV": -1.35, "work_of_separation_J_per_m2": 0.25, "shortest_distance_across_A": 2.27, "interface_dipole_eV": 1.59, "alignment": "staggered (type II), with the lower conduction edge in BAsO₄ and the higher valence edge in NaMgAs"}, "standard_errors": {"valence_offset_eV": 0.2, "conduction_offset_eV": 0.2, "interface_dipole_eV": 0.2}, "definitions": {"valence_offset_eV": "The film's valence edge less the substrate's.", "conduction_offset_eV": "The film's conduction edge less the substrate's.", "work_of_separation_J_per_m2": "The energy to part the interface into two relaxed slabs, with the film still strained.", "shortest_distance_across_A": "The shortest distance between an atom of the substrate and one of the film.", "interface_dipole_eV": "How far joining raises the film's levels against the substrate's, from where a common vacuum level puts them.", "standard_errors": "Rough allowances for tied endings, a field in a slab, charge in r²SCAN's bands or a semimetal's gap on the k-mesh. They aren't statistical, and leave out the method's own error."}, "search": ["the learned potential PET-MAD, with D3's dispersion, relaxed 32 placings, and has a work of separation of 0.87 J/m² for this one", "NaMgAs ends, before relaxing and in one cell of its face, in Na, As at 1.0 Å, Mg₂ at 2.6 Å", "BAsO₄ ends, before relaxing and in one cell of its face, in O, O at 0.5 Å, BAs at 1.2 Å, O₂ at 2.1 Å (the cut goes through a plane of O₃, and leaves it partly filled, with O)"], "other_endings": [], "bonding": "shortest distance across 2.27 Å (O–Na, the film's atom first); contacts within 1.17 times their covalent radii and 0.7 Å of both atoms' shortest: O–Na 3.5 per nm² at 2.27–2.48 Å", "structure": {"cell_A": [[4.365, 0.0, 0.0], [0.0, 13.096, 0.0], [0.0, 0.0, 56.0]], "symbols": "Na As Mg Mg As Na Na As Mg Mg As Na Na As Mg Mg As Na Na As Mg Mg As Na Na As Mg Mg As Na Na As Mg Mg As Na Na As Mg Mg As Na Na As Mg Mg As Na Na As Mg Mg As Na O O B As O O O O B As O O O O B As O O O O B As O O O O B As O O O O B As O O O O B As O O O O B As O O O O B As O O O O B As O O O O B As O O O O B As O O O O B As O O O O B As O O O O B As O O O O B As O O O O B As O O O O B As O O", "substrate_atoms": 54, "positions_from_the_learned_potential_A": [[4.36, 2.19, 7.12], [2.17, 0.0, 8.04], [4.35, 13.1, 9.6], [2.17, 2.18, 9.6], [4.36, 2.18, 11.13], [2.18, 0.0, 12.14], [0.0, 2.18, 14.05], [2.18, 0.0, 15.1], [0.0, 0.0, 16.64], [2.18, 2.18, 16.64], [0.0, 2.18, 18.18], [2.18, 0.0, 19.23], [0.0, 2.18, 21.14], [2.2, 0.03, 22.06], [0.02, 0.03, 23.63], [2.17, 2.19, 23.74], [4.35, 2.13, 25.18], [2.34, 12.61, 26.44], [4.36, 6.55, 7.12], [2.17, 4.37, 8.04], [4.35, 4.36, 9.6], [2.17, 6.55, 9.6], [4.36, 6.55, 11.13], [2.18, 4.37, 12.14], [0.0, 6.55, 14.05], [2.18, 4.37, 15.1], [0.0, 4.37, 16.64], [2.18, 6.55, 16.64], [0.0, 6.55, 18.18], [2.18, 4.37, 19.23], [0.0, 6.55, 21.14], [2.16, 4.37, 22.12], [4.34, 4.36, 23.71], [2.17, 6.54, 23.72], [4.35, 6.62, 25.16], [0.71, 4.41, 26.91], [4.36, 10.92, 7.12], [2.17, 8.73, 8.04], [4.35, 8.73, 9.6], [2.17, 10.91, 9.6], [4.36, 10.92, 11.13], [2.18, 8.73, 12.14], [0.0, 10.91, 14.05], [2.18, 8.73, 15.1], [0.0, 8.73, 16.64], [2.18, 10.91, 16.64], [0.0, 10.91, 18.18], [2.18, 8.73, 19.23], [0.0, 10.91, 21.14], [2.19, 8.71, 22.05], [0.0, 8.71, 23.6], [2.2, 10.92, 23.53], [0.02, 10.91, 25.04], [2.05, 9.01, 26.34], [3.89, 4.68, 48.88], [1.89, 2.71, 48.31], [1.14, 8.67, 47.33], [3.22, 3.71, 47.8], [4.21, 2.43, 47.1], [1.73, 7.69, 46.54], [2.48, 4.28, 46.36], [4.13, 5.91, 46.11], [3.16, 5.08, 45.37], [0.96, 6.78, 45.32], [2.18, 5.87, 44.61], [3.92, 4.35, 44.34], [0.23, 7.63, 44.07], [1.96, 2.63, 43.84], [0.99, 8.4, 43.08], [3.18, 3.52, 43.08], [0.03, 2.65, 42.31], [1.75, 7.63, 42.08], [2.42, 4.35, 41.81], [4.14, 5.92, 41.58], [3.18, 5.13, 40.82], [0.99, 6.8, 40.82], [2.22, 5.92, 40.05], [3.93, 4.35, 39.83], [0.24, 7.62, 39.55], [1.95, 2.65, 39.33], [0.99, 8.4, 38.56], [3.18, 3.52, 38.56], [0.03, 2.65, 37.8], [1.75, 7.63, 37.57], [2.42, 4.35, 37.29], [4.14, 5.92, 37.07], [3.18, 5.13, 36.3], [0.99, 6.8, 36.3], [2.22, 5.92, 35.54], [3.93, 4.35, 35.31], [0.24, 7.62, 35.03], [1.95, 2.65, 34.81], [0.98, 8.41, 34.08], [3.18, 3.52, 34.07], [0.02, 2.63, 33.28], [1.78, 7.64, 33.06], [2.42, 4.33, 32.78], [4.14, 5.88, 32.57], [3.17, 5.1, 31.81], [1.02, 6.75, 31.88], [2.21, 5.9, 31.03], [3.92, 4.33, 30.8], [0.25, 7.63, 30.6], [2.2, 2.4, 30.12], [0.85, 8.59, 29.84], [3.18, 3.66, 29.43], [0.19, 2.76, 28.88], [2.62, 4.55, 28.2], [3.89, 11.22, 48.88], [1.89, 9.25, 48.31], [1.14, 2.12, 47.33], [3.22, 10.25, 47.8], [4.21, 8.97, 47.1], [1.73, 1.14, 46.54], [2.48, 10.83, 46.36], [4.13, 12.46, 46.11], [3.16, 11.63, 45.37], [0.96, 0.23, 45.32], [2.18, 12.42, 44.61], [3.92, 10.9, 44.34], [0.23, 1.08, 44.07], [1.96, 9.18, 43.84], [0.99, 1.86, 43.08], [3.18, 10.07, 43.08], [0.03, 9.19, 42.31], [1.75, 1.08, 42.08], [2.42, 10.9, 41.81], [4.14, 12.47, 41.58], [3.18, 11.68, 40.82], [0.99, 0.25, 40.82], [2.22, 12.47, 40.05], [3.93, 10.9, 39.83], [0.24, 1.07, 39.55], [1.95, 9.2, 39.33], [0.99, 1.86, 38.56], [3.18, 10.07, 38.56], [0.03, 9.19, 37.8], [1.75, 1.08, 37.57], [2.42, 10.9, 37.29], [4.14, 12.47, 37.07], [3.18, 11.68, 36.3], [0.99, 0.25, 36.3], [2.22, 12.47, 35.54], [3.93, 10.9, 35.31], [0.24, 1.07, 35.03], [1.95, 9.2, 34.81], [0.98, 1.86, 34.08], [3.18, 10.07, 34.06], [0.02, 9.18, 33.28], [1.77, 1.09, 33.06], [2.43, 10.87, 32.74], [4.15, 12.4, 32.51], [3.17, 11.63, 31.76], [1.03, 0.21, 31.85], [2.21, 12.44, 31.0], [3.9, 10.86, 30.72], [0.28, 1.11, 30.58], [2.15, 8.92, 30.09], [0.9, 2.1, 29.86], [3.15, 10.16, 29.38], [0.12, 9.19, 28.83], [2.45, 10.94, 28.14]], "relaxed_positions_A": [[4.36, 2.19, 7.12], [2.17, 0.0, 8.04], [4.35, 13.1, 9.6], [2.17, 2.18, 9.6], [4.36, 2.18, 11.13], [2.18, 0.0, 12.14], [0.0, 2.18, 14.05], [2.18, 0.0, 15.1], [0.0, 0.0, 16.64], [2.18, 2.18, 16.64], [0.0, 2.18, 18.18], [2.18, 0.0, 19.23], [0.0, 2.18, 21.14], [2.18, 0.04, 22.14], [-0.01, 0.02, 23.68], [2.15, 2.18, 23.83], [4.32, 2.1, 25.31], [2.26, 12.74, 26.4], [4.36, 6.55, 7.12], [2.17, 4.37, 8.04], [4.35, 4.36, 9.6], [2.17, 6.55, 9.6], [4.36, 6.55, 11.13], [2.18, 4.37, 12.14], [0.0, 6.55, 14.05], [2.18, 4.37, 15.1], [0.0, 4.37, 16.64], [2.18, 6.55, 16.64], [0.0, 6.55, 18.18], [2.18, 4.37, 19.23], [0.0, 6.55, 21.14], [2.13, 4.35, 22.21], [4.3, 4.36, 23.78], [2.14, 6.53, 23.78], [4.32, 6.64, 25.27], [0.95, 4.41, 26.79], [4.36, 10.92, 7.12], [2.17, 8.73, 8.04], [4.35, 8.73, 9.6], [2.17, 10.91, 9.6], [4.36, 10.92, 11.13], [2.18, 8.73, 12.14], [0.0, 10.91, 14.05], [2.18, 8.73, 15.1], [0.0, 8.73, 16.64], [2.18, 10.91, 16.64], [0.0, 10.91, 18.18], [2.18, 8.73, 19.23], [0.0, 10.91, 21.14], [2.17, 8.7, 22.12], [-0.02, 8.72, 23.64], [2.18, 10.92, 23.61], [0.0, 10.9, 25.15], [2.1, 8.9, 26.21], [3.9, 4.66, 48.93], [1.9, 2.69, 48.36], [1.15, 8.65, 47.38], [3.23, 3.69, 47.85], [4.22, 2.41, 47.14], [1.74, 7.67, 46.59], [2.49, 4.26, 46.4], [4.14, 5.9, 46.15], [3.17, 5.07, 45.42], [0.97, 6.76, 45.36], [2.19, 5.86, 44.66], [3.93, 4.34, 44.39], [0.24, 7.62, 44.11], [1.98, 2.61, 43.88], [1.01, 8.39, 43.12], [3.19, 3.51, 43.12], [0.04, 2.63, 42.36], [1.76, 7.61, 42.13], [2.43, 4.33, 41.85], [4.15, 5.9, 41.63], [3.19, 5.11, 40.86], [1.01, 6.78, 40.86], [2.23, 5.9, 40.1], [3.95, 4.34, 39.87], [0.25, 7.6, 39.59], [1.97, 2.63, 39.37], [1.01, 8.39, 38.61], [3.19, 3.51, 38.61], [0.04, 2.63, 37.84], [1.76, 7.61, 37.61], [2.43, 4.33, 37.34], [4.15, 5.9, 37.11], [3.19, 5.11, 36.35], [1.01, 6.78, 36.35], [2.23, 5.9, 35.58], [3.95, 4.34, 35.36], [0.25, 7.6, 35.08], [1.97, 2.63, 34.86], [1.0, 8.39, 34.1], [3.19, 3.51, 34.1], [0.03, 2.61, 33.33], [1.77, 7.63, 33.11], [2.42, 4.34, 32.84], [4.15, 5.89, 32.6], [3.18, 5.09, 31.83], [1.02, 6.76, 31.87], [2.21, 5.88, 31.07], [3.91, 4.29, 30.87], [0.24, 7.65, 30.62], [2.25, 2.33, 30.09], [0.86, 8.61, 29.84], [3.2, 3.67, 29.43], [0.24, 2.79, 28.9], [2.65, 4.64, 28.27], [3.9, 11.21, 48.93], [1.9, 9.24, 48.36], [1.15, 2.1, 47.38], [3.23, 10.24, 47.85], [4.22, 8.96, 47.14], [1.74, 1.13, 46.59], [2.49, 10.81, 46.4], [4.14, 12.44, 46.15], [3.17, 11.62, 45.42], [0.97, 0.21, 45.36], [2.19, 12.4, 44.66], [3.93, 10.88, 44.39], [0.24, 1.07, 44.11], [1.98, 9.16, 43.88], [1.01, 1.84, 43.12], [3.19, 10.06, 43.12], [0.04, 9.18, 42.36], [1.76, 1.06, 42.13], [2.43, 10.88, 41.85], [4.15, 12.45, 41.63], [3.19, 11.66, 40.86], [1.01, 0.23, 40.86], [2.23, 12.45, 40.1], [3.95, 10.88, 39.87], [0.25, 1.06, 39.59], [1.97, 9.18, 39.37], [1.01, 1.84, 38.61], [3.19, 10.06, 38.61], [0.04, 9.18, 37.84], [1.76, 1.06, 37.61], [2.43, 10.88, 37.34], [4.15, 12.45, 37.11], [3.19, 11.66, 36.35], [1.01, 0.23, 36.35], [2.23, 12.45, 35.58], [3.95, 10.88, 35.36], [0.25, 1.06, 35.08], [1.97, 9.18, 34.86], [1.0, 1.84, 34.1], [3.18, 10.06, 34.09], [0.03, 9.17, 33.33], [1.77, 1.07, 33.1], [2.43, 10.88, 32.8], [4.16, 12.41, 32.55], [3.19, 11.62, 31.78], [1.04, 0.22, 31.85], [2.22, 12.44, 31.04], [3.89, 10.83, 30.79], [0.29, 1.13, 30.59], [2.15, 8.91, 30.1], [0.94, 2.09, 29.85], [3.14, 10.19, 29.37], [0.12, 9.21, 28.85], [2.43, 11.03, 28.19]], "largest_force_eV_per_A": 0.058}, "notes_on_the_results": {"warnings": ["BAsO₄'s bare levels, and so the dipole, are those of its partly filled plane, and may be far from a real surface's. So may the line-up, where the crystals hardly bond.", "In r²SCAN's narrower gaps the two crystals' bands overlap, so charge that passes between them may make the offsets too small.", "The joined cell has rearranged, moving an atom of Na in NaMgAs by 1.3 Å, and another search could end elsewhere."]}, "run_times": ["structure search with the learned potential PET-MAD and D3 (162 atoms): 522 s on 16 vCPUs (AMD EPYC).", "r²SCAN+rVV10 potentials and edges of a bulk crystal in our DFT code, 2 runs (6 atoms): 4 to 5 s each on 16 vCPUs (AMD EPYC).", "HSE06 band edges of a bulk crystal in our DFT code, 2 runs (6 atoms): 12 s each on 16 vCPUs (AMD EPYC, Intel Xeon).", "r²SCAN+rVV10 relaxation of a slab in our DFT code, 3 runs (54 to 162 atoms): 49 to 595 s each on 16 vCPUs (AMD EPYC, Intel Xeon).", "r²SCAN+rVV10 single point of a slab in our DFT code, 3 runs (54 to 162 atoms): 32 to 176 s each on 16 vCPUs (AMD EPYC, Intel Xeon)."]}